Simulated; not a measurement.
{"formula": "Y2Pt4P3", "space_group": "I-4m2", "property": "plasma frequency and Fermi velocity", "method": {"name": "r²SCAN", "program": "The DFT code and BoltzTraP2 26.3.1", "known_error": "In our tests on 28 metals, its plasma frequencies missed the measured ones by 13% in the median and were mostly too high, most of all in the magnets Fe and FeSn, at 1.7 and 2.6 times the measured."}, "notes": ["BoltzTraP2 interpolated the bands from 335 irreducible k-points. The sums over the Fermi surface are at 300 K, without spin–orbit coupling. The plasma frequency is Drude's, unscreened. All electrons are taken to have one mean free path λ, which isn't calculated. Correlations that make electrons heavier are left out."], "values": {"plasma_frequency_eV": 2.92, "rms_fermi_velocity_1e5_m_per_s": 4.61, "resistivity_times_mean_free_path_1e-16_ohm_m2": 31.3, "lowest_plasma_frequency_eV": 1.1, "highest_plasma_frequency_eV": 3.49, "resistivity_times_mean_free_path_along_best_axis_1e-16_ohm_m2": 22.1, "resistivity_times_mean_free_path_along_worst_axis_1e-16_ohm_m2": 192}, "structure": {"cell": {"a": 4.107, "c": 18.884}, "sites": [["Y", "4e", 0, 0, 0.1279], ["Pt", "4e", 0, 0, 0.3042], ["Pt", "4f", 0, 0.5, 0.4976], ["P", "2c", 0, 0.5, 0.25], ["P", "4e", 0, 0, 0.4254]], "relaxed_in": "r²SCAN", "starting_structure": "a guess, made by putting other elements into another crystal's structure, and relaxing or resizing it with learned potentials"}, "ground_state": {"method": "r²SCAN", "program": "dft", "energy_above_hull_meV_per_atom": 34, "magnetic_order": "none"}, "notes_on_the_results": {"notes": ["The plasma frequency is 3.49 eV in the ab plane and 1.10 along c, with a root mean square of 2.92. On their own k-mesh, these sums have 0.27 states per eV and atom at the Fermi level.", "The resistivity times λ is 22.1 × 10⁻¹⁶ Ω m² in the ab plane and 192 along c, with a harmonic mean of 31.3."]}, "run_times": {"this_property": ["r²SCAN single point with band energies (9 atoms, 400 k-points, bands at 60 k-points): 26 s on 4 vCPUs (AMD EPYC).", "r²SCAN single point with band energies, 4 runs (9 atoms, 400 k-points): from 11 s (bands at 157 k-points) to 24 s (bands at 320 k-points) on 16 vCPUs (AMD EPYC), summing to 71 s.", "BoltzTraP2, band interpolation and Boltzmann transport, 3 runs (9 atoms): from 3 s (4 bands, 60 irreducible k-points) to 4 s (5 bands, 335 irreducible k-points) on 4 vCPUs (AMD EPYC), summing to 10 s.", "Together these used 21 vCPU-minutes."]}}